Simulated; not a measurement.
{"material": "I-42d MgGeP₂(100) on P6₃mc GaN(11-20)", "family": "junctions of semiconductors and insulators", "design": {"substrate": "GaN", "film": "MgGeP2", "fit": 1}, "method": "One abrupt interface between two stoichiometric slabs in vacuum, at 0 K, with the film strained to the substrate. Indices are on the axes of each space group's standard setting. Each crystal was relaxed beforehand in r²SCAN+rVV10 in VASP. The learned potential PET-MAD ranked its faces and endings, and with D3 chose the arrangement, and but for magnetic metals and some other magnets set the film's thinning and inner displacements and each slab's far face, which DFT holds as they are. r²SCAN+rVV10 in our DFT code (PAW, 480 eV, dipole correction) relaxed up to 6 Å on each side of the interface, and the same atoms of each slab alone, for up to three pairs of endings. The values are those of the pair with the highest work of separation less the cost of its two cuts, which is the potential's less what the bare slabs gain in DFT. Band edges are those of the unstrained bulk crystals in HSE06, plus any spin–orbit shift from r²SCAN in VASP, lined up by the atoms' potentials in each slab's middle, and followed to the interface along any field there.", "check_against_measurements": {"summary": "The valence offsets were compared with published measurements on 103 pairs, whatever face was measured, and the conduction offsets on 40, many of them derived from measured gaps. They were 0.91 and 0.93 eV off (root mean square). Half of the valence offsets were within 0.38 eV, but 19 missed by over 1 eV, and the worst by 3.9 eV. Sorted afterwards, those with a face that is said to be made neutral by a partly filled plane, or with a warning of a field, did no better than predicting no change, and those with a gap of over 6 eV were about 1.2 eV off. The work and the dipole are unchecked. About a fifth of the library was added after this comparison: most of its magnets, ordered alloys and semimetals, every crystal of over 24 atoms, and those with Pr, Nd or a noble gas.", "properties": {"valence offset": {"bar": "missed, with a mean error in a change of 0.92 eV, against a bar of 0.35 and 1.76 for predicting no change", "least_change_taken_as_resolved": "0.95 eV"}, "conduction offset": {"bar": "missed, with a mean error in a change of 0.70 eV, against a bar of 0.35 and 1.42 for predicting no change", "least_change_taken_as_resolved": "0.95 eV"}}}, "warnings": ["Nothing tests how far the two crystals would react in time, or whether this interface could be grown. Other faces, endings or oxygen contents can give very different values."], "caution": "Some of these results are doubtful; see the notes after them.", "substrate": {"formula": "GaN", "space_group": "P6_3mc", "lattice_lengths_A": [3.182, 3.182, 5.183], "face": "(11-20)", "cells_in_the_ending": 1, "outer_planes_before_relaxing": "Ga₂N₂, Ga₂N₂ at 1.6 Å", "on_the_relaxed_bare_face": "each element's outermost atom lies at a depth of 0.0 Å for N and 0.2 Å for Ga", "hse06_gap_eV": 3.2, "r2scan_rvv10_gap_without_spin_orbit_coupling_eV": 2.32, "spin_orbit_coupling_included": true, "bare_ionisation_energy_eV": 6.62, "bare_electron_affinity_eV": 3.43}, "film": {"formula": "MgGeP2", "space_group": "I-42d", "lattice_lengths_A": [5.746, 5.746, 10.588], "face": "(100)", "cells_in_the_ending": 1, "outer_planes_before_relaxing": "P₂, Mg₂Ge₂ at 1.4 Å, P₃ at 2.8 Å (the cut goes through a plane of P₄, and leaves it partly filled, with P₂)", "on_the_relaxed_bare_face": "each element's outermost atom lies at a depth of 0.0 Å for P, 1.5 Å for Ge and 1.7 Å for Mg", "note": "The lattice lengths are the unstrained crystal's, and the bare levels the strained film's.", "hse06_gap_eV": 2.09, "r2scan_rvv10_gap_without_spin_orbit_coupling_eV": 1.67, "spin_orbit_coupling_included": true, "bare_ionisation_energy_eV": 5.7, "bare_electron_affinity_eV": 3.62}, "fit": "1 cell of MgGeP₂(100) on 2 of GaN(11-20), with [010] along [1-100], in 57.1 Å² and 152 atoms; the film is strained by −2.1% and −4.1% in the plane and +3.1% along its normal", "values": {"valence_offset_eV": 2.1, "conduction_offset_eV": 0.99, "work_of_separation_J_per_m2": 1.63, "shortest_distance_across_A": 1.77, "interface_dipole_eV": 1.18, "alignment": "staggered (type II), with the lower conduction edge in GaN and the higher valence edge in MgGeP₂"}, "standard_errors": {}, "definitions": {"valence_offset_eV": "The film's valence edge less the substrate's.", "conduction_offset_eV": "The film's conduction edge less the substrate's.", "work_of_separation_J_per_m2": "The energy to part the interface into two relaxed slabs, with the film still strained.", "shortest_distance_across_A": "The shortest distance between an atom of the substrate and one of the film.", "interface_dipole_eV": "How far joining raises the film's levels against the substrate's, from where a common vacuum level puts them."}, "search": ["the learned potential PET-MAD, with D3's dispersion, relaxed 32 placings of 2 pairs of endings, and has a work of separation of 1.72 J/m² for this one", "GaN ends, before relaxing and in one cell of its face, in Ga₂N₂, Ga₂N₂ at 1.6 Å", "MgGeP₂ ends, before relaxing and in one cell of its face, in P₂, Mg₂Ge₂ at 1.4 Å, P₃ at 2.8 Å (the cut goes through a plane of P₄, and leaves it partly filled, with P₂)"], "other_endings": ["in the same DFT with MgGeP₂ ending in P₂, Mg₂Ge₂ at 1.6 Å, P₃ at 3.0 Å (the cut goes through a plane of P₃, and leaves it partly filled, with P₂), which ranks 0.51 J/m² behind: valence offset +1.06 eV, conduction offset −0.06 eV, dipole +0.50 eV and work of separation 1.26 J/m², with a bare ionisation energy of 6.06 eV for MgGeP₂ and P–N nearest across (its joined cell's furthest atom, of Mg, moved 1.13 Å; less sure, for states deep in a bare slab's gap)"], "bonding": "shortest distance across 1.77 Å (P–N, the film's atom first); contacts within 1.17 times their covalent radii and 0.7 Å of both atoms' shortest: P–N 3.5 per nm² at 1.77–1.78 Å, Mg–N 3.5 per nm² at 2.09–2.17 Å, P–Ga 3.5 per nm² at 2.29–2.36 Å, Ge–Ga 1.8 per nm² at 2.51 Å", "structure": {"cell_A": [[0.0, 5.512, 0.0], [-10.366, 0.0, 0.0], [0.0, 0.0, 53.76]], "symbols": "Ga Ga N N Ga Ga N N Ga Ga N N Ga Ga N N Ga Ga N N Ga Ga N N Ga Ga N N Ga Ga N N Ga Ga N N Ga Ga N N Ga Ga N N Ga Ga N N Ga Ga N N Ga Ga N N Ga Ga N N Ga Ga N N Ga Ga N N Ga Ga N N Ga Ga N N Ga Ga N N Ga Ga N N Ga Ga N N Ga Ga N N Ga Ga N N P P Mg Mg Ge Ge P P P P Mg Mg Ge Ge P P P P Mg Mg Ge Ge P P P P Mg Mg Ge Ge P P P P Mg Mg Ge Ge P P P P Mg Mg Ge Ge P P P P Mg Mg Ge Ge P P", "substrate_atoms": 96, "positions_from_the_learned_potential_A": [[-0.13, 0.73, 7.55], [-2.72, 4.78, 7.54], [-1.93, 0.93, 7.32], [-4.52, 4.57, 7.32], [-0.0, 3.65, 8.86], [-2.59, 1.86, 8.87], [-1.95, 3.68, 8.9], [-4.54, 1.84, 8.9], [-0.01, 0.91, 10.52], [-2.6, 4.6, 10.52], [-1.96, 0.93, 10.49], [-4.55, 4.58, 10.49], [-0.0, 3.67, 12.09], [-2.59, 1.84, 12.09], [-1.95, 3.67, 12.09], [-4.54, 1.84, 12.09], [-0.0, 0.92, 13.68], [-2.59, 4.59, 13.68], [-1.95, 0.92, 13.68], [-4.54, 4.59, 13.68], [-0.0, 3.67, 15.27], [-2.59, 1.84, 15.27], [-1.95, 3.67, 15.27], [-4.54, 1.84, 15.27], [-0.0, 0.92, 16.86], [-2.59, 4.59, 16.86], [-1.95, 0.92, 16.86], [-4.54, 4.59, 16.86], [-0.0, 3.67, 18.45], [-2.59, 1.84, 18.45], [-1.95, 3.67, 18.45], [-4.54, 1.84, 18.45], [-0.01, 0.91, 20.04], [-2.59, 4.59, 20.05], [-1.95, 0.91, 20.06], [-4.54, 4.61, 20.03], [-0.03, 3.64, 21.62], [-2.58, 1.83, 21.64], [-1.97, 3.67, 21.67], [-4.53, 1.88, 21.61], [-0.02, 0.87, 23.29], [-2.53, 4.56, 23.32], [-1.98, 0.91, 23.28], [-4.51, 4.67, 23.19], [-10.24, 3.51, 24.82], [-2.63, 1.81, 24.86], [-1.84, 3.6, 24.89], [-4.72, 2.02, 24.78], [-5.31, 0.73, 7.55], [-7.9, 4.78, 7.54], [-7.12, 0.93, 7.32], [-9.71, 4.57, 7.32], [-5.18, 3.65, 8.86], [-7.77, 1.86, 8.87], [-7.13, 3.68, 8.9], [-9.72, 1.84, 8.9], [-5.19, 0.91, 10.52], [-7.78, 4.6, 10.52], [-7.14, 0.93, 10.49], [-9.73, 4.58, 10.49], [-5.18, 3.67, 12.09], [-7.77, 1.84, 12.09], [-7.14, 3.67, 12.09], [-9.73, 1.84, 12.09], [-5.18, 0.92, 13.68], [-7.77, 4.59, 13.68], [-7.14, 0.92, 13.68], [-9.73, 4.59, 13.68], [-5.18, 3.67, 15.27], [-7.77, 1.84, 15.27], [-7.14, 3.67, 15.27], [-9.73, 1.84, 15.27], [-5.18, 0.92, 16.86], [-7.77, 4.59, 16.86], [-7.14, 0.92, 16.86], [-9.73, 4.59, 16.86], [-5.18, 3.67, 18.45], [-7.77, 1.84, 18.45], [-7.14, 3.67, 18.45], [-9.73, 1.84, 18.45], [-5.18, 0.93, 20.02], [-7.78, 4.6, 20.01], [-7.13, 0.91, 20.03], [-9.73, 4.58, 20.06], [-5.17, 3.7, 21.6], [-7.81, 1.85, 21.57], [-7.12, 3.66, 21.58], [-9.75, 1.81, 21.67], [-5.2, 0.96, 23.13], [-7.82, 4.62, 23.08], [-7.13, 0.9, 23.11], [-9.75, 4.54, 23.23], [-5.21, 3.91, 24.78], [-7.76, 1.75, 24.7], [-7.21, 3.73, 24.68], [-9.66, 1.67, 24.92], [-7.05, 1.07, 46.44], [-5.63, 4.89, 46.23], [-2.15, 2.35, 44.51], [-8.76, 0.4, 44.75], [-6.43, 2.87, 44.89], [-3.92, 0.47, 44.97], [-5.21, 1.61, 43.41], [-2.8, 4.48, 43.5], [-7.97, 3.97, 43.5], [-0.16, 1.45, 43.27], [-6.59, 0.06, 41.98], [-3.95, 2.98, 41.84], [-1.45, 0.05, 41.95], [-9.21, 2.84, 41.93], [-0.14, 4.21, 40.64], [-7.91, 1.6, 40.45], [-2.74, 1.31, 40.45], [-5.33, 4.21, 40.26], [-1.42, 2.83, 38.97], [-9.23, 0.08, 38.97], [-6.64, 2.84, 38.97], [-4.01, 0.08, 38.97], [-5.32, 1.46, 37.68], [-2.73, 4.36, 37.49], [-7.92, 4.07, 37.49], [-0.14, 1.46, 37.3], [-6.6, 0.08, 36.01], [-4.05, 2.84, 36.01], [-1.45, 0.08, 36.01], [-9.2, 2.83, 36.0], [-0.14, 4.21, 34.72], [-7.91, 1.6, 34.53], [-2.74, 1.31, 34.53], [-5.33, 4.21, 34.33], [-1.42, 2.83, 33.05], [-9.23, 0.08, 33.05], [-6.64, 2.84, 33.04], [-4.01, 0.08, 33.04], [-5.32, 1.46, 31.75], [-2.73, 4.36, 31.57], [-7.92, 4.07, 31.57], [-0.17, 1.45, 31.43], [-6.71, 0.16, 30.13], [-3.62, 2.51, 30.08], [-1.76, 0.38, 30.11], [-9.42, 2.96, 30.12], [-0.41, 4.42, 28.78], [-8.24, 1.57, 28.63], [-2.47, 1.0, 27.03], [-5.16, 4.19, 28.75], [-2.05, 3.82, 26.94], [-9.91, 0.69, 26.82], [-6.81, 3.03, 27.6], [-4.49, 5.24, 26.81], [-5.8, 1.48, 26.03], [-8.08, 4.35, 26.07]], "relaxed_positions_A": [[-0.13, 0.73, 7.55], [-2.72, 4.78, 7.54], [-1.93, 0.93, 7.32], [-4.52, 4.57, 7.32], [-0.0, 3.65, 8.86], [-2.59, 1.86, 8.87], [-1.95, 3.68, 8.9], [-4.54, 1.84, 8.9], [-0.01, 0.91, 10.52], [-2.6, 4.6, 10.52], [-1.96, 0.93, 10.49], [-4.55, 4.58, 10.49], [-0.0, 3.67, 12.09], [-2.59, 1.84, 12.09], [-1.95, 3.67, 12.09], [-4.54, 1.84, 12.09], [-0.0, 0.92, 13.68], [-2.59, 4.59, 13.68], [-1.95, 0.92, 13.68], [-4.54, 4.59, 13.68], [-0.0, 3.67, 15.27], [-2.59, 1.84, 15.27], [-1.95, 3.67, 15.27], [-4.54, 1.84, 15.27], [-0.0, 0.92, 16.86], [-2.59, 4.59, 16.86], [-1.95, 0.92, 16.86], [-4.54, 4.59, 16.86], [-0.0, 3.67, 18.45], [-2.59, 1.84, 18.45], [-1.95, 3.67, 18.45], [-4.54, 1.84, 18.45], [-0.0, 0.91, 20.05], [-2.59, 4.59, 20.06], [-1.95, 0.91, 20.05], [-4.54, 4.61, 20.03], [-0.02, 3.64, 21.63], [-2.57, 1.82, 21.65], [-1.96, 3.67, 21.66], [-4.52, 1.88, 21.6], [-0.0, 0.86, 23.3], [-2.52, 4.55, 23.34], [-1.97, 0.9, 23.26], [-4.5, 4.67, 23.19], [-10.22, 3.49, 24.84], [-2.63, 1.8, 24.86], [-1.82, 3.58, 24.88], [-4.72, 2.02, 24.77], [-5.31, 0.73, 7.55], [-7.9, 4.78, 7.54], [-7.12, 0.93, 7.32], [-9.71, 4.57, 7.32], [-5.18, 3.65, 8.86], [-7.77, 1.86, 8.87], [-7.13, 3.68, 8.9], [-9.72, 1.84, 8.9], [-5.19, 0.91, 10.52], [-7.78, 4.6, 10.52], [-7.14, 0.93, 10.49], [-9.73, 4.58, 10.49], [-5.18, 3.67, 12.09], [-7.77, 1.84, 12.09], [-7.14, 3.67, 12.09], [-9.73, 1.84, 12.09], [-5.18, 0.92, 13.68], [-7.77, 4.59, 13.68], [-7.14, 0.92, 13.68], [-9.73, 4.59, 13.68], [-5.18, 3.67, 15.27], [-7.77, 1.84, 15.27], [-7.14, 3.67, 15.27], [-9.73, 1.84, 15.27], [-5.18, 0.92, 16.86], [-7.77, 4.59, 16.86], [-7.14, 0.92, 16.86], [-9.73, 4.59, 16.86], [-5.18, 3.67, 18.45], [-7.77, 1.84, 18.45], [-7.14, 3.67, 18.45], [-9.73, 1.84, 18.45], [-5.18, 0.93, 20.03], [-7.78, 4.6, 20.02], [-7.13, 0.91, 20.02], [-9.73, 4.58, 20.05], [-5.16, 3.7, 21.62], [-7.8, 1.85, 21.58], [-7.12, 3.66, 21.58], [-9.75, 1.8, 21.67], [-5.19, 0.97, 23.14], [-7.81, 4.61, 23.09], [-7.12, 0.9, 23.1], [-9.74, 4.53, 23.22], [-5.2, 3.92, 24.81], [-7.74, 1.74, 24.72], [-7.2, 3.73, 24.7], [-9.64, 1.64, 24.92], [-7.08, 1.13, 46.5], [-5.66, 4.95, 46.29], [-2.18, 2.41, 44.57], [-8.8, 0.46, 44.81], [-6.46, 2.93, 44.95], [-3.95, 0.53, 45.03], [-5.24, 1.67, 43.48], [-2.84, 4.54, 43.56], [-8.0, 4.03, 43.56], [-0.19, 1.51, 43.33], [-6.63, 0.12, 42.04], [-3.98, 3.04, 41.9], [-1.48, 0.11, 42.01], [-9.24, 2.9, 41.99], [-0.18, 4.27, 40.7], [-7.95, 1.66, 40.51], [-2.78, 1.37, 40.51], [-5.36, 4.27, 40.32], [-1.45, 2.89, 39.03], [-9.27, 0.14, 39.03], [-6.67, 2.89, 39.03], [-4.05, 0.14, 39.03], [-5.36, 1.52, 37.74], [-2.76, 4.42, 37.55], [-7.96, 4.12, 37.55], [-0.18, 1.52, 37.36], [-6.63, 0.13, 36.07], [-4.09, 2.9, 36.07], [-1.49, 0.14, 36.07], [-9.23, 2.89, 36.07], [-0.18, 4.27, 34.78], [-7.95, 1.66, 34.59], [-2.78, 1.37, 34.59], [-5.36, 4.27, 34.39], [-1.45, 2.89, 33.11], [-9.27, 0.14, 33.11], [-6.67, 2.89, 33.11], [-4.05, 0.14, 33.1], [-5.36, 1.52, 31.82], [-2.76, 4.42, 31.63], [-7.96, 4.12, 31.63], [-0.2, 1.5, 31.47], [-6.71, 0.19, 30.21], [-3.67, 2.57, 30.2], [-1.81, 0.45, 30.15], [-9.44, 3.01, 30.19], [-0.42, 4.47, 28.81], [-8.25, 1.6, 28.71], [-2.46, 0.96, 26.98], [-5.19, 4.21, 28.77], [-2.01, 3.78, 26.96], [-9.86, 0.72, 26.87], [-6.84, 3.04, 27.64], [-4.51, 5.26, 26.82], [-5.81, 1.51, 26.05], [-8.13, 4.33, 26.09]], "largest_force_eV_per_A": 0.061}, "notes_on_the_results": {"known_limit": "Our DFT code often warns that a k-mesh, which is shifted off Γ, lacks the crystal's symmetry. For 107 bulk crystals with that warning, the HSE06 gaps were within 0.1 eV of VASP's. Its effect on the slabs is untested. ", "warnings": ["MgGeP₂'s bare levels, and so the dipole, are those of its partly filled plane, and may be far from a real surface's. So may the line-up, where the crystals hardly bond.", "The joined cell has rearranged, moving an atom of P in MgGeP₂ by 1.8 Å, and another search could end elsewhere."]}, "run_times": ["structure search with the learned potential PET-MAD and D3 (152 atoms): 361 s on 16 vCPUs (Intel Xeon).", "r²SCAN+rVV10 potentials and edges of a bulk crystal in our DFT code, 2 runs (4 to 8 atoms): 5 to 6 s each on 16 vCPUs (AMD EPYC, Intel Xeon).", "HSE06 band edges of a bulk crystal in our DFT code, 2 runs (4 to 8 atoms): 9 to 10 s each on 16 vCPUs (AMD EPYC, Intel Xeon).", "r²SCAN+rVV10 relaxation of a slab in our DFT code, 5 runs (56 to 152 atoms): 106 to 628 s each on 16 vCPUs (AMD EPYC, Intel Xeon).", "r²SCAN+rVV10 single point of a slab in our DFT code, 5 runs (56 to 152 atoms): 22 to 138 s each on 16 vCPUs (Intel Xeon)."]}